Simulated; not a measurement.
{"property": "local vibrational modes of a defect", "host": "4H-SiC", "formula": "SiC", "defect": "Cl on a site of C paired with Mg on a site of Si", "symbol": "Cl_C–Mg_Si", "charge": "-1", "space_group_of_the_host": "P6_3mc", "series": ["Local modes of Mg on a site of Si paired with another defect, in 4H-SiC", "Local modes of Cl_C–Mg_Si in 4H-SiC, by charge", "Local modes of Cl_C–Mg_Si(-1) across hosts"], "method": "Every value is calculated by DFT, and not measured, in the plane-wave PAW program VASP 6.6.1, and is in the meta-GGA r²SCAN unless it's under another method's name. The cell has 96 sites, on the lattice of r²SCAN in our DFT code, with one mean-value k-point, a cutoff of 500 eV and the PAW files C_GW_new, Cl_GW, Mg and Si. Its charge has a uniform background, and its forces no correction for that. Each run began with a rough one in PBEsol, from neutral atoms, whose mismatch in charge can set off a BRMIX warning there. The form and spin that it starts from were the lowest at this charge in HSE06, in a search of many sites, shapes and spins in our DFT code, on an earlier build, in which this charge is stable for some Fermi levels. That leaves out states whose carrier spreads into the host's bands. Such a search misses a lower form in about 4% of cases. r²SCAN relaxed that start, and moved the light atom (Mg#1) by ±0.02 Å along three axes. The other force constants began as the perfect supercell's in r²SCAN, with guessed springs for new bonds. Those that a local mode needs were then calculated, by further moves along it, until at least 95% of it lay along calculated moves. That analysis is by our own code. To compare methods, the screened hybrid HSE06 and the GGAs PBEsol and RPBE were each set to relax the defect in that cell, and to move it there along the highest of those modes, up to three (only the highest of a degenerate set), allowing for a small change in their shape. As a check, r²SCAN did the same in a larger cell, of 160 sites. All keep that one lattice. Each method's own would change its values. There is no dispersion term, spin–orbit coupling, temperature or zero-point expansion of the lattice.", "lab_check": "For modes of heavier atoms, r²SCAN passed a check against 45 measured lines in semiconductors, with none in an oxide. It found no mode for one. Its harmonic values of the rest were 2.0% off on average and 9% at worst, and its changes between defects in one host were 8% off, with the right sign in 269 of the 270 that were over 3%. HSE06 was about 2% off, and PBEsol and RPBE 3 to 4% too low. Over both H and heavier atoms, 45 isotope shifts were 4.6% off. Most of the measured lines were read in abstracts, reviews and tables, and no mode in a gap of the host's bands was among them.", "known_error": "In 95 defects in oxides, nitrides and other crystals with wide gaps, a cell of about twice this size changed local modes by 0.5% on average and 2.6% at most, but for one that relaxed otherwise. A 2×2×2 k-mesh changed those of about 120 defects by 0.2% on average and 3% at most. Harder PAW files at 950 eV changed 115 defects' modes by 0.5% on average and 7% at most. Moving every atom changed three defects' by at most 0.2%. A mode near a band's edge can count as local in one cell and not in another, and one can be missed if it's weakly localised, above all in a gap, or if it lies mostly on a displaced neighbour. Under 1,000 cm⁻¹ HSE06's values, which come from its forces, are now and then rough. ", "definitions": "A local mode here lies outside the perfect crystal's phonon bands (over 1% above their top, or in a gap and 2.5% clear of them), and has at least 30% of its kinetic energy on the light atoms and their neighbours. The defect's other atoms may have modes of their own, which are given apart, and only where they were calculated and lie over 2% above the bands. The point group is that of the atoms within about 3 Å of the defect, to 0.05 Å. Modes that it makes degenerate are given as one, at their mean, since the cell's shape and its k-points can split them, and can lower the point group too. Wavenumbers are harmonic unless they're called anharmonic, and are for each element's commonest isotope. Whether a mode shows in infrared absorption or Raman scattering isn't calculated. A light atom's force constants and own wavenumbers are with every other atom held, along its three principal axes, and aren't lines of a spectrum. Its quartiles are those of the wavenumbers among which its kinetic energy along that axis is shared once all atoms move. Inside the host's bands these are rough, since they rest mostly on the perfect crystal's force constants, and are no sharp lines. A small v is a vacancy.", "notes": ["r²SCAN in the larger cell has no value for a mode that may mix strongly with others in that method, or that it found unstable."], "structure_in_r²SCAN": {"shape": "One Cl lies on a 4-fold site of C, with 3 Si at 2.19 to 2.58 Å and 1 Mg at 2.30 Å. One Mg lies 0.34 Å from a 4-fold site of Si, with 3 C at 2.02 to 2.03 Å and 1 Cl at 2.30 Å. Those two atoms are 2.30 Å apart. Of the host's other atoms, these have drawn together: Si–Si from 3.08 to 2.49 Å, Si–Si from 3.08 to 2.47 Å and Si–Si from 3.08 to 2.48 Å.", "point_group": "C1", "atoms_Å": {"Mg#1": "0.000 0.000 0.000", "C#2": "-1.718 0.681 -0.804", "C#3": "1.728 0.670 -0.801", "C#4": "0.016 -0.325 1.999", "Cl#5": "0.006 -2.175 -0.742", "Si#6": "-2.123 -3.325 0.166"}, "largest_force_left_eV/Å": 0.006}, "electrons_in_r²SCAN": {"net_spin_μB": 0, "least_gap_within_one_spin_at_the_k_point_eV": 0.98, "energies_of_other_net_spins_above_it_unrelaxed_eV": {"2 μB": 0.93}}, "top_of_the_host's_phonon_bands_in_r²SCAN": "956 cm⁻¹, from the force constants of a perfect cell of 160 sites. Those lack the long-range field of the longest longitudinal optical waves, which may lie higher, or in a gap. Without that field a gap among the optical bands can also close, and a mode in it then isn't listed.", "local_modes": [{"r²SCAN_wavenumber_cm⁻¹": 966, "degeneracy": 1, "lies": "1% above the host's phonon bands, but so near them that the longest longitudinal optical waves, which the cell lacks, may reach it", "motion": "It's mostly a motion of other atoms, with under a tenth of its kinetic energy on Mg#1.", "shares_of_its_kinetic_energy": {"C#3": 0.29, "C#2": 0.19}, "moves_for_a_longest_of_1": {"C#2": "-0.53 -0.42 0.45", "C#3": "0.64 -0.54 0.54", "C#4": "0.10 0.01 -0.02", "Si#6": "0.04 -0.07 -0.03"}, "changes_of_bonds_with_those_moves": {"Mg#1–C#2": 0.12, "Mg#1–C#3": 0.16}, "by_method_cm⁻¹": {"r²SCAN": 966, "HSE06": 972, "PBEsol": 950, "RPBE": 955}, "methods'_range_as_%_of_their_mean": 2.4}], "light_atoms_in_r²SCAN": [{"atom": "Mg#1", "neighbours_Å": {"C#2": 2.015, "C#3": 2.019, "C#4": 2.026, "Cl#5": 2.298}, "principal_axes": [{"axis": "-0.96 0.11 -0.26", "force_constant_eV/Å²": 18.1, "own_wavenumber_cm⁻¹": 453, "quartiles_cm⁻¹": [280, 350, 520]}, {"axis": "0.28 0.37 -0.89", "force_constant_eV/Å²": 17.2, "own_wavenumber_cm⁻¹": 442, "quartiles_cm⁻¹": [230, 320, 510]}, {"axis": "0.00 0.92 0.38", "force_constant_eV/Å²": 11.1, "own_wavenumber_cm⁻¹": 354, "quartiles_cm⁻¹": [170, 380, 430]}]}], "bonds_by_method_Å": {"mean from Mg#1 to C#2, C#3 and C#4": {"r²SCAN": 2.02, "HSE06": 2.023, "PBEsol": 2.024, "RPBE": 2.023, "r²SCAN in the larger cell": 2.026}}, "host_crystal": {"primitive_cell_Å": ["3.0779 0.0000 0.0000", "-1.5390 2.6655 0.0000", "0.0000 0.0000 10.0772"], "supercell_matrices": {"96 sites": [[4, 2, 0], [-2, 2, 0], [1, 2, 1]]}}, "run_times": ["r²SCAN relaxation, force constants and local modes, in VASP, in the small cell (96 atoms): 3,533 s on 16 vCPUs (AMD EPYC).", "HSE06 relaxation and displacements, in VASP, in the small cell (96 atoms): 1,019 s on 32 vCPUs (AMD EPYC).", "PBEsol relaxation and displacements, in VASP, in the small cell (96 atoms): 177 s on 16 vCPUs (Intel Xeon).", "RPBE relaxation and displacements, in VASP, in the small cell (96 atoms): 237 s on 16 vCPUs (AMD EPYC).", "r²SCAN relaxation and displacements, in VASP, in the main cell (160 atoms): 1,961 s on 16 vCPUs (AMD EPYC).", "r²SCAN single point at another spin, in VASP, in the small cell (96 atoms): 151 s on 16 vCPUs (AMD EPYC)."]}